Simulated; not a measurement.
{"property": "migration barrier, by several methods", "host": "GaAs", "host_structure": "zinc-blende", "defect": "interstitial Ti", "charge": 2, "unpaired_electrons": 2, "definition": "The highest point of the lowest path that was found on which the guest can travel without end in at least one direction, counted from the defect's lowest form (a form is a relaxed local minimum), at a fixed charge and spin. As for diffusion in equilibrium, the path needn't pass through that form, though a guest that starts there has to get out of it first. The guest may take a host atom's site while that atom stays beside it (within 3.3 Å for the lowest form, unless the path has a lower one, and about 4.7 Å on the way, or 0.3 Å more in the larger cell). It leaves out the energy to form the defect, and any trapping at others. That path is r²SCAN's, for travel in all three dimensions. A rough first look in r²SCAN tried the charges +2, +1 and 0, and set aside 0, for which it had no lowest form that held its carriers. This one was taken as the lowest of the rest over part of the gap. It needn't be the stable one at a given Fermi level.", "in_every_method": "The structures are r²SCAN's, in fixed supercells on the host's r²SCAN lattice, and the other methods' values are at those. A method shares the doubts of those that it builds on. There is no zero-point, thermal or spin–orbit term, and the two functionals have no added dispersion term. The number of unpaired electrons is held. A charged cell has a uniform background, and no correction, which would nearly cancel in a barrier.", "check_against_measurements": "The measured barriers were of guests and vacancies, mostly in silicon, all under 2.1 eV, and none of a halogen. RPA+ and CCSD(T) came no nearer than r²SCAN. The search can miss a lower form or path, which no later method would mend, and a measured barrier can include trapping or be along a harder direction.", "methods": [{"method": "r²SCAN", "program": "dft", "how": "Plane-wave PAW DFT, on the host's r²SCAN lattice, with the supercell fixed and all atoms free. Forms were relaxed from many starts and joined by climbing-image elastic bands, in r²SCAN at 420 eV, in 64 sites with 2×2×2 k-points. The search then went on from its low forms and hops in 216 sites with one mean-value k-point. In all it took 107 relaxations and 51 bands in r²SCAN. r²SCAN's barrier is from single points on the deciding structures, at 520 eV with 2×2×2 k-points. Those runs were made earlier, and aren't among the times below.", "known_error": "It missed 20 measured barriers in covalent semiconductors by 0.11 eV on average (at worst 0.75 too low).", "barrier_eV": 1.32}, {"method": "HSE06", "program": "dft", "how": "r²SCAN's value, plus the change from r²SCAN to HSE06 in self-consistent single points, in 64 sites at 520 eV with 2×2×2 k-points.", "known_error": "It missed 20 measured barriers in covalent semiconductors by 0.14 eV on average (at worst 0.76 too low).", "barrier_eV": 1.39}, {"method": "RPA+ on r²SCAN's orbitals", "program": "dft", "how": "r²SCAN's value, plus the change from r²SCAN to exact exchange with random-phase correlation and a local short-range correction, evaluated once on r²SCAN's orbitals. That is for the whole cell of 64 sites at 500 eV, without the cores' correlation, at the one k-point (½, ½, 0).", "known_error": "It missed 19 measured barriers in covalent semiconductors by 0.11 eV on average (at worst 0.78 too low). Another k-point moved its change by up to 0.24 eV in a test with a small gap, and by 0.03 or less in four others.", "barrier_eV": 1.35, "each_run_with_its_scf": ["29.2 minutes on 60 vCPUs, with 34 GiB", "70.0 minutes on 60 vCPUs, with 34 GiB"]}, {"method": "RPA+ on HSE06's orbitals", "program": "dft", "how": "HSE06's value, plus the change from HSE06 to exact exchange with random-phase correlation and a local short-range correction, evaluated once on HSE06's orbitals. That is for the whole cell of 64 sites at 500 eV, without the cores' correlation, at the one k-point (½, ½, 0).", "known_error": "It missed 20 measured barriers in covalent semiconductors by 0.11 eV on average (at worst 0.77 too low). Other k-points moved its change by up to 0.05 eV in five hops in Si and Ge.", "barrier_eV": 1.36, "each_run_with_its_scf": ["37.5 minutes on 60 vCPUs, with 48 GiB", "79.5 minutes on 60 vCPUs, with 48 GiB"]}, {"method": "CCSD(T) embedded in RPA+", "program": "dft", "how": "The value in RPA+ on HSE06's orbitals, plus the change when coupled cluster with singles, doubles and perturbative triples replaces it for a region around the defect, in the same cell and at the same k-point. It keeps about 8 to 11 virtual natural orbitals for each occupied one, with an MP2 correction for more. The rest of the crystal stays in RPA+.", "known_error": "It missed 20 measured barriers in covalent semiconductors by 0.11 eV on average (at worst 0.73 too low). A larger region or more virtual orbitals moved it by up to 0.03 eV in five simple closed-shell hops.", "why_null": "It wasn't run, since a region of whole shells, with all the nearest neighbours of the atoms that change, would have over about 33 occupied orbitals, the limit that was set for these machines' memory.", "barrier_eV": null}], "structures": {"about": "r²SCAN's places in the smaller cell, in Å, of the atoms near the change, at the minimum and then at the saddle, where like atoms are paired by nearness. The saddle needn't lie beside the minimum, so the arrows needn't show a single hop, and an atom's periodic image may be nearer to the guest than the place that is shown.", "unit_cell_ang": [[5.667, 0.0, 0.0], [0.0, 5.667, 0.0], [0.0, 0.0, 5.667]], "supercell_ang": [[0.0, -11.334, 0.0], [-11.334, 0.0, 0.0], [0.0, 0.0, -11.334]], "atoms": ["Ti 0.00 0.00 0.00 → 0.60 0.60 0.46", "As -0.01 2.84 -0.03 → -0.04 2.96 -0.04", "As 2.85 -0.01 -0.03 → 2.96 -0.04 -0.03", "As 0.00 0.00 2.74 → -0.03 -0.03 2.83", "Ga 1.51 1.51 -1.56 → 1.51 1.51 -1.74", "Ga -1.51 -1.51 -1.56 → -1.42 -1.42 -1.42", "Ga -1.58 1.58 1.47 → -1.69 1.52 1.43", "Ga 1.58 -1.58 1.47 → 1.52 -1.69 1.43", "As -2.84 0.01 -0.03 → -2.90 0.00 -0.05", "As 0.01 -2.85 -0.03 → 0.00 -2.90 -0.05", "As 0.00 0.00 -2.89 → -0.01 -0.02 -2.88"]}, "run_times": ["r²SCAN single point, in the DFT code, 2 runs (65 atoms): 90 to 101 s each on 16 vCPUs (AMD EPYC).", "HSE06 single point, in the DFT code, 2 runs (65 atoms): 824 to 1,237 s each on 16 vCPUs (AMD EPYC).", "HSE06 single point, in the DFT code (65 atoms): 1,131 s on 60 vCPUs (Intel Xeon).", "RPA+ single point on r²SCAN's orbitals, in the DFT code, 2 runs (65 atoms): 1,754 to 4,201 s each on 60 vCPUs (AMD EPYC, Intel Xeon).", "RPA+ single point on HSE06's orbitals, in the DFT code, 2 runs (65 atoms): 2,254 to 4,774 s each on 60 vCPUs (AMD EPYC, Intel Xeon)."]}